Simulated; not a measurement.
{"film": "amorphous InGaZnO₄ of low density (4.75 g/cm³)", "defect": "an added N₂ molecule", "series": "N₂ molecules in amorphous InGaZnO₄ of low density (4.75 g/cm³), from site to site", "method": "Plane-wave PAW DFT in our DFT code, at the one k-point (¼, ¼, ¼) and at the film's own fixed lattice. r²SCAN found the structures, with the middle of a smooth cutoff at 330 eV in the searches and then at 540 eV. HSE06, DD-PBE0 and HISS are single points at those structures, at 510 eV. DD-PBE0 has 1/ε∞ = 0.337 of exact exchange, by the film's calculated ε∞, and HISS is a double range-separated hybrid. An even number of electrons was relaxed without spin, and then tested for a lower magnetic state in r²SCAN, but not in the hybrids. \"HSE06, relaxed\" is no single point, but has each structure converged again in HSE06. At each charge DFT relaxed starting structures about the site. Where a first round of those gave a form of the wanted sort, with an even number of electrons, a learned potential proposed more. The lowest form of that sort was taken, which needn't be the lowest in the cell. Where hops were searched, it then settled, step by step, into any lower minimum that it reaches with its charge kept, either over less than 0.2 eV or, if that minimum is no hop away, by a way no higher than its lowest hop. The film wasn't annealed about it. Only whole, neutral N₂ was searched. The first starts lay within about 3.5 Å of the chosen O, and were followed wherever they relaxed to. No dispersion correction was added, which would lower a molecule's energy in the film. Its turning and rattling are treated as harmonic vibrations, which is crude in a wide void. A formation energy counts from the free molecule at rest. The edges are from a 2×2×2 mesh through Γ. Electrons that spread over more than a quarter of the atoms are the band's, and give no value. Atoms' charges and spins, lengths and harmonic wavenumbers are r²SCAN's, the last with all but the defect's own atoms held. A free energy adds the ideal gases, those atoms' modes and an O₂'s spin states, less the chosen O's three modes for each O of the film that those atoms include or replace, and no other change in the film's vibrations or edges. To see whether the glass itself had relaxed, each of r²SCAN's forms was undone and relaxed, which can miss a gain. A form one hop away wasn't, and may include one. It's the end of a hop that was recorded, and others may end lower. In, Ga and Zn count as bonded to O, F or N within 2.65, 2.35 and 2.5 Å, and to Cl within 0.35 more. Two anions are bonded within 2.1 Å, or 2.3 with Cl. A metal's count of O leaves out an added O₂. Its bond to O is broken or made if it passes that length by 0.15 Å on both sides. Coordinates are in Å from the middle of the defect's anions, or from the O that has most of a lone hole, as are a form's distances to the chosen site and to other forms. The film's change leaves out any atom that is added or taken out, with its bonds.", "film's_making": "The film is modelled by 8 cubic, periodic and stoichiometric cells of 168 atoms, with no surface and no hydrogen of their own. A learned potential cooled each from a melt, at 10 K/ps from 1,900 to 700 K, in a swollen box that it then released, which left it less dense, with wider voids. r²SCAN relaxed the cells to zero pressure, though a cube keeps a shear stress of about 1 GPa, and aged them: it put a vacancy (neutral, and +2) or a proton at each O, or a hydride beside each metal atom, relaxed, undid that and relaxed again, and kept any form that was over 0.04 eV lower with no O–O or metal–metal bond. A wider search can still find lower ones. A sputtered or ALD film isn't made so, and its structure may differ.", "known_errors": "At 30 sites of ten such defects in three compositions, r²SCAN's search was repeated with up to twice the starts and other random shakes. Of their 55 forms, 51 kept their energy within 0.05 eV. The other four differed by 0.3 to 0.5 eV (20 to 35% of r²SCAN's mean gap), two each way, so a search can miss a lower form. In cells four times as large, relaxed again in r²SCAN at the lower cutoff and with no new search, 55 formation energies moved by 0.13 eV, and 39 levels by 0.12 (root mean squares; both about 9% of that gap). Those of charged added O, of two holes and of two trapped electrons moved by up to 0.5. At the same structures, 16 r²SCAN levels differed in VASP by 0.04 eV, and 47 formation energies by 0.08 (root mean squares; 3 and 6% of that gap).", "lab_check": "No energy or level of this defect in an amorphous film was compared with a measurement, so those and their trends with composition are unchecked.", "cell": {"atoms": "In24 Ga24 Zn24 O96", "side_Å": 13.77, "film's_density_g/cm³": 4.75}, "site": "cell 5, site 95, an O that was chosen beside its cell's widest void", "cell's_gap_eV": {"r²SCAN": 1.6, "HSE06": 2.72, "DD-PBE0": 4.27, "HISS": 3.61, "HSE06, relaxed": 2.77}, "charges": [{"charge": "0", "starting_structures": "27", "it_is": "an N₂ molecule", "bonds": ["N–N at 1.092 Å"], "its_anions": [{"atom": "N", "its_metals_(and_how_many_O_each_has)": "none", "Bader_charge_e": 0.07}, {"atom": "N", "its_metals_(and_how_many_O_each_has)": "none", "Bader_charge_e": -0.06}], "from_the_chosen_site_Å": 4.24, "film's_change": {"furthest_move": "In by 0.04 Å"}, "atoms_within_3.5_Å_xyz": "N -0.18 0.43 -0.29; N 0.18 -0.43 0.29; In 0.76 -2.38 2.08", "its_own_atoms'_wavenumbers_cm⁻¹": [2434, 135, 129, 86, 32, 22], "formation_energy_eV": {"r²SCAN": -0.2, "HSE06": -0.11, "DD-PBE0": -0.11, "HISS": -0.13, "HSE06, relaxed": -0.12}, "to_add_for_a_free_energy_eV": {"against": "1 bar of N₂", "100 °C": 0.43}}], "note_on_the_runs": "A run of rough relaxations has up to four, with the time of all and the steps of the longest.", "run_times": ["rough r²SCAN relaxations of a search, in our DFT code, 8 runs (168 to 170 atoms): 262 to 1,814 s each on 4 vCPUs (AMD EPYC, Intel Xeon).", "relaxations with a learned potential, and not DFT (170 atoms): 6 s on one shared H100.", "r²SCAN relaxation and single point, in our DFT code, 2 runs (168 to 170 atoms): 319 to 584 s each on 8 vCPUs (AMD EPYC, Intel Xeon).", "single points in HSE06, DD-PBE0, HISS, with the search for lower states, in our DFT code (170 atoms): 53 s on one H100.", "HSE06 relaxation and single point, in our DFT code (170 atoms): 27 s on one H100.", "r²SCAN force constants by finite differences, in our DFT code, 2 runs (168 to 170 atoms): 519 to 817 s each on 8 vCPUs (AMD EPYC, Intel Xeon).", "the molecule N₂ in each method, with its modes, in our DFT code (2 atoms): 230 s on 8 vCPUs (AMD EPYC).", "rough r²SCAN relaxations of a search, in our DFT code (168 atoms): 52 s on 8 vCPUs (AMD EPYC).", "single points in HSE06, DD-PBE0, HISS, with the search for lower states, in our DFT code (168 atoms): 49 s on one H200.", "HSE06 relaxation and single point, in our DFT code (168 atoms): 31 s on one H200.", "single points in r²SCAN, HSE06, DD-PBE0, HISS, with the search for lower states, in our DFT code (168 atoms): 198 s on one H200.", "single points in HSE06, with the search for lower states, in our DFT code (168 atoms): 40 s on one H200."]}